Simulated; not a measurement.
{"material": "Pm-3n W(100) on Fm-3m RbI(100)", "family": "metals on semiconductors and insulators", "design": {"substrate": "RbI", "film": "W Pm-3n", "fit": 1}, "method": "One abrupt interface between two stoichiometric slabs in vacuum, at 0 K, with the film strained to the substrate. Indices are on the axes of each space group's standard setting. Each crystal was relaxed beforehand in r²SCAN+rVV10 in VASP. The learned potential PET-MAD ranked its faces and endings, and with D3 chose the arrangement, and but for magnetic metals and some other magnets set the film's thinning and inner displacements and each slab's far face, which DFT holds as they are. r²SCAN+rVV10 in our DFT code (PAW, 480 eV, dipole correction) relaxed up to 6 Å on each side of the interface, and the same atoms of each slab alone, for up to three pairs of endings. The values are those of the pair with the highest work of separation less the cost of its two cuts, which is the potential's less what the bare slabs gain in DFT. Band edges are those of the unstrained bulk crystals in HSE06, plus any spin–orbit shift from r²SCAN in VASP, lined up by the atoms' potentials in each slab's middle, and followed to the interface along any field there.", "check_against_measurements": {"summary": "The barriers were compared with published measurements on 249 pairs, whatever face was measured and with a pair's two barriers related by its measured gap, and were 0.45 eV off for electrons and 0.53 for holes (root mean square), with the largest misses on wide gaps. Their differences between two substrates under one metal beat predicting none, though for electrons only narrowly without the gaps of over 5 eV, but those between two metals on one substrate didn't: they were 0.44 eV off against 0.38, though 70% of those measured at 0.2 eV or more had the right sign. The works were compared with those of 62 pairs, mostly from liquid drops on ceramics or glass and then raised by 28% (the median by which the solid metals' calculated surface energies exceed their liquids' measured surface tensions), and were 0.76 J/m² too high on average, most of all on nitrides, SiC and diamond, and their differences were worse than predicting none (1.04 against 0.54 J/m²). The dipole is unchecked. Where two metals' barriers were calculated to differ by 0.65 eV or more, the measured difference was typically a third of that, so a ranking of metals is the calculation's, and may not hold in real contacts. The 25 electron barriers that were calculated at 0.6 eV or less, with 1.5 eV or more for holes, were 0.5 eV too low on average. About a fifth of the library was added after this comparison: most of its magnets, ordered alloys and semimetals, every crystal of over 24 atoms, and those with Pr, Nd or a noble gas. Eleven electron barriers with those metals, seven of them Cr's, were then 0.77 eV off, or 0.43 without Cr on BN, which was 2.2 eV too low. Three more were stopped unfinished.", "properties": {"electron barrier": {"bar": "missed, with an error in a change of substrate of 0.63 eV, against a bar of 0.40 and 1.31 for predicting no change", "least_change_taken_as_resolved": "0.65 eV"}, "hole barrier": {"bar": "missed, with an error in a change of substrate of 0.80 eV, against a bar of 0.40 and 1.71 for predicting no change", "least_change_taken_as_resolved": "0.8 eV"}}, "failed": {"a barrier's change between two metals on one substrate": "an error of 0.44 eV, against a bar of 0.40 and 0.38 for predicting no change", "work of separation": "an error in a change of 1.04 J/m², against a bar of 0.45 and 0.54 for predicting no change"}}, "known_limit": "Against measurements of liquid metals on crystals with a gap, this method's works of separation did worse than predicting no change. They are those of ideal, clean faces, and can be many times the measured ones, above all on diamond, SiC and nitrides. Our DFT code often warns that a k-mesh, which is shifted off Γ, lacks the crystal's symmetry. For 107 bulk crystals with that warning, the HSE06 gaps were within 0.1 eV of VASP's. Its effect on the slabs is untested.", "warnings": ["Nothing tests how far the two crystals would react in time, or whether this interface could be grown. Other faces, endings or oxygen contents can give very different values."], "substrate": {"formula": "RbI", "space_group": "Fm-3m", "lattice_lengths_A": [7.315, 7.315, 7.315], "face": "(100)", "cells_in_the_ending": 1, "outer_planes_before_relaxing": "RbI, RbI at 3.7 Å", "on_the_relaxed_bare_face": "each element's outermost atom lies at a depth of 0.0 Å for I and 0.0 Å for Rb", "hse06_gap_eV": 4.61, "r2scan_rvv10_gap_without_spin_orbit_coupling_eV": 4.42, "spin_orbit_coupling_included": true, "bare_ionisation_energy_eV": 5.9, "bare_electron_affinity_eV": 1.29}, "film": {"formula": "W", "space_group": "Pm-3n", "lattice_lengths_A": [5.037, 5.037, 5.037], "face": "(100)", "cells_in_the_ending": 1, "outer_planes_before_relaxing": "W, W₃ at 1.3 Å, W at 2.5 Å", "note": "The lattice lengths are the unstrained crystal's, and the bare levels the strained film's.", "bare_work_function_eV": 4.42}, "fit": "1 cell of W(100) on 1 of RbI(100), with [001] along [011], in 26.8 Å² and 30 atoms; the film is strained by +2.7% and +2.7% in the plane and −1.3% along its normal", "values": {"electron_barrier_eV": 1.57, "hole_barrier_eV": 3.03, "work_of_separation_J_per_m2": 0.88, "shortest_distance_across_A": 2.87, "interface_dipole_eV": 1.56}, "standard_errors": {}, "definitions": {"electron_barrier_eV": "The substrate's conduction edge less the Fermi level.", "hole_barrier_eV": "The Fermi level less the substrate's valence edge.", "work_of_separation_J_per_m2": "The energy to part the interface into two relaxed slabs, with the film still strained.", "shortest_distance_across_A": "The shortest distance between an atom of the substrate and one of the film.", "interface_dipole_eV": "How far joining raises the film's levels against the substrate's, from where a common vacuum level puts them."}, "search": ["the learned potential PET-MAD, with D3's dispersion, relaxed 32 placings of 2 pairs of endings, and has a work of separation of 0.76 J/m² for this one", "RbI ends, before relaxing and in one cell of its face, in RbI, RbI at 3.7 Å", "W ends, before relaxing and in one cell of its face, in W, W₃ at 1.3 Å, W at 2.5 Å"], "other_endings": ["in the same DFT with W ending in W₃, W at 1.3 Å, W₃ at 2.5 Å, which ranks 0.22 J/m² behind: electron barrier 0.80 eV, hole barrier 3.80 eV, dipole +2.86 eV and work of separation 0.67 J/m², with a bare work function of 4.95 eV for W and W–I nearest across (its joined cell's furthest atom, of W, moved 0.23 Å)"], "bonding": "shortest distance across 2.87 Å (W–I, the film's atom first); contacts within 1.17 times their covalent radii and 0.7 Å of both atoms' shortest: W–I 3.7 per nm² at 2.87 Å, W–Rb 15.0 per nm² at 3.86–4.32 Å", "structure": {"cell_A": [[5.173, 0.0, 0.0], [0.0, 5.173, 0.0], [0.0, 0.0, 43.2]], "symbols": "Rb I Rb I Rb I Rb I Rb I W W W W W W W W W W W W W W W W W W W W", "substrate_atoms": 10, "positions_from_the_learned_potential_A": [[0.0, 0.0, 7.51], [2.59, 2.59, 7.48], [2.6, 2.6, 11.14], [5.17, 0.0, 11.15], [0.0, 0.0, 14.81], [2.59, 2.59, 14.81], [2.6, 2.56, 18.37], [0.02, 5.15, 18.61], [0.09, 5.12, 22.36], [2.68, 2.53, 21.93], [2.7, 5.15, 35.72], [0.12, 1.27, 35.64], [0.12, 3.84, 35.64], [2.7, 2.55, 34.85], [0.11, 2.56, 33.36], [1.42, 5.14, 33.35], [3.98, 5.14, 33.35], [2.7, 2.56, 32.22], [2.7, 5.15, 30.92], [0.11, 1.27, 30.92], [0.11, 3.85, 30.92], [2.7, 2.56, 29.72], [0.11, 2.56, 28.45], [1.42, 5.15, 28.44], [3.97, 5.15, 28.44], [2.69, 2.56, 27.22], [2.69, 5.14, 25.83], [0.11, 1.25, 26.06], [0.11, 3.86, 26.06], [2.65, 2.56, 24.83]], "relaxed_positions_A": [[0.0, 0.0, 7.51], [2.59, 2.59, 7.48], [2.6, 2.6, 11.14], [5.17, 0.0, 11.15], [0.0, 0.0, 14.81], [2.59, 2.59, 14.81], [2.61, 2.57, 18.4], [0.02, 5.15, 18.54], [0.09, 5.13, 22.39], [2.68, 2.55, 21.96], [2.7, 5.15, 35.73], [0.11, 1.27, 35.65], [0.11, 3.84, 35.65], [2.69, 2.55, 34.86], [0.11, 2.56, 33.37], [1.41, 5.14, 33.36], [3.97, 5.14, 33.36], [2.69, 2.55, 32.23], [2.69, 5.14, 30.93], [0.1, 1.26, 30.93], [0.1, 3.85, 30.93], [2.69, 2.56, 29.73], [0.1, 2.56, 28.47], [1.4, 5.14, 28.42], [3.97, 5.14, 28.43], [2.69, 2.56, 27.24], [2.69, 5.14, 25.85], [0.1, 1.26, 26.03], [0.1, 3.85, 26.03], [2.69, 2.56, 24.83]], "largest_force_eV_per_A": 0.026}, "run_times": ["structure search with the learned potential PET-MAD and D3 (30 atoms): 98 s on 16 vCPUs (AMD EPYC).", "r²SCAN+rVV10 potentials and edges of a bulk crystal in our DFT code (2 atoms): 3 s on 16 vCPUs (AMD EPYC).", "HSE06 band edges of a bulk crystal in our DFT code (2 atoms): 5 s on 16 vCPUs (AMD EPYC).", "r²SCAN+rVV10 relaxation of a slab in our DFT code, 5 runs (10 to 30 atoms): 20 to 216 s each on 16 vCPUs (AMD EPYC, Intel Xeon).", "r²SCAN+rVV10 single point of a slab in our DFT code, 5 runs (10 to 30 atoms): 17 to 61 s each on 16 vCPUs (AMD EPYC, Intel Xeon)."]}